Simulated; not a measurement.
{"material": "P-6m2 WN(10-10) on I-4 InPS₄(100)", "family": "metals on semiconductors and insulators", "design": {"substrate": "InPS4", "film": "WN", "fit": 1}, "method": "One abrupt interface between two stoichiometric slabs in vacuum, at 0 K, with the film strained to the substrate. Indices are on the axes of each space group's standard setting. Each crystal was relaxed beforehand in r²SCAN+rVV10 in VASP. The learned potential PET-MAD ranked its faces and endings, and with D3 chose the arrangement, and but for magnetic metals and some other magnets set the film's thinning and inner displacements and each slab's far face, which DFT holds as they are. r²SCAN+rVV10 in our DFT code (PAW, 480 eV, dipole correction) relaxed up to 6 Å on each side of the interface, and the same atoms of each slab alone, for up to three pairs of endings. The values are those of the pair with the highest work of separation less the cost of its two cuts, which is the potential's less what the bare slabs gain in DFT. Band edges are those of the unstrained bulk crystals in HSE06, plus any spin–orbit shift from r²SCAN in VASP, lined up by the atoms' potentials in each slab's middle, and followed to the interface along any field there.", "check_against_measurements": {"summary": "The barriers were compared with published measurements on 249 pairs, whatever face was measured and with a pair's two barriers related by its measured gap, and were 0.45 eV off for electrons and 0.53 for holes (root mean square), with the largest misses on wide gaps. Their differences between two substrates under one metal beat predicting none, though for electrons only narrowly without the gaps of over 5 eV, but those between two metals on one substrate didn't: they were 0.44 eV off against 0.38, though 70% of those measured at 0.2 eV or more had the right sign. The works were compared with those of 62 pairs, mostly from liquid drops on ceramics or glass and then raised by 28% (the median by which the solid metals' calculated surface energies exceed their liquids' measured surface tensions), and were 0.76 J/m² too high on average, most of all on nitrides, SiC and diamond, and their differences were worse than predicting none (1.04 against 0.54 J/m²). The dipole is unchecked. Where two metals' barriers were calculated to differ by 0.65 eV or more, the measured difference was typically a third of that, so a ranking of metals is the calculation's, and may not hold in real contacts. The 25 electron barriers that were calculated at 0.6 eV or less, with 1.5 eV or more for holes, were 0.5 eV too low on average. About a fifth of the library was added after this comparison: most of its magnets, ordered alloys and semimetals, every crystal of over 24 atoms, and those with Pr, Nd or a noble gas. Eleven electron barriers with those metals, seven of them Cr's, were then 0.77 eV off, or 0.43 without Cr on BN, which was 2.2 eV too low. Three more were stopped unfinished.", "properties": {"electron barrier": {"bar": "missed, with an error in a change of substrate of 0.63 eV, against a bar of 0.40 and 1.31 for predicting no change", "least_change_taken_as_resolved": "0.65 eV"}, "hole barrier": {"bar": "missed, with an error in a change of substrate of 0.80 eV, against a bar of 0.40 and 1.71 for predicting no change", "least_change_taken_as_resolved": "0.8 eV"}}, "failed": {"a barrier's change between two metals on one substrate": "an error of 0.44 eV, against a bar of 0.40 and 0.38 for predicting no change", "work of separation": "an error in a change of 1.04 J/m², against a bar of 0.45 and 0.54 for predicting no change"}}, "known_limit": "Against measurements of liquid metals on crystals with a gap, this method's works of separation did worse than predicting no change. They are those of ideal, clean faces, and can be many times the measured ones, above all on diamond, SiC and nitrides. Our DFT code often warns that a k-mesh, which is shifted off Γ, lacks the crystal's symmetry. For 107 bulk crystals with that warning, the HSE06 gaps were within 0.1 eV of VASP's. Its effect on the slabs is untested.", "warnings": ["Nothing tests how far the two crystals would react in time, or whether this interface could be grown. Other faces, endings or oxygen contents can give very different values."], "caution": "Some of these results are doubtful; see the notes after them.", "substrate": {"formula": "InPS4", "space_group": "I-4", "lattice_lengths_A": [5.637, 5.637, 9.058], "face": "(100)", "cells_in_the_ending": 1, "outer_planes_before_relaxing": "S₂, InP at 1.3 Å, S₂ at 2.6 Å, S₂ at 2.9 Å (the cut goes through a plane of S₃, and leaves it partly filled, with S₂)", "on_the_relaxed_bare_face": "each element's outermost atom lies at a depth of 0.0 Å for S, 1.2 Å for P and 2.0 Å for In", "hse06_gap_eV": 3.47, "r2scan_rvv10_gap_without_spin_orbit_coupling_eV": 2.81, "spin_orbit_coupling_included": true, "bare_ionisation_energy_eV": 7.36, "bare_electron_affinity_eV": 3.89}, "film": {"formula": "WN", "space_group": "P-6m2", "lattice_lengths_A": [2.845, 2.845, 2.888], "face": "(10-10)", "cells_in_the_ending": 1, "outer_planes_before_relaxing": "N, W at 0.8 Å, N at 2.5 Å", "on_the_relaxed_bare_face": "each element's outermost atom lies at a depth of 0.0 Å for N and 0.7 Å for W", "note": "The lattice lengths are the unstrained crystal's, and the bare levels the strained film's.", "bare_work_function_eV": 5.32}, "fit": "6 cells of WN(10-10) on 1 of InPS₄(100), with [1-210] along [010], in 51.1 Å² and 102 atoms; the film is strained by +4.6% and −0.9% in the plane and −1.1% along its normal", "values": {"electron_barrier_eV": 1.23, "hole_barrier_eV": 2.24, "work_of_separation_J_per_m2": 0.23, "shortest_distance_across_A": 3.09, "interface_dipole_eV": 0.2}, "standard_errors": {}, "definitions": {"electron_barrier_eV": "The substrate's conduction edge less the Fermi level.", "hole_barrier_eV": "The Fermi level less the substrate's valence edge.", "work_of_separation_J_per_m2": "The energy to part the interface into two relaxed slabs, with the film still strained.", "shortest_distance_across_A": "The shortest distance between an atom of the substrate and one of the film.", "interface_dipole_eV": "How far joining raises the film's levels against the substrate's, from where a common vacuum level puts them."}, "search": ["the learned potential PET-MAD, with D3's dispersion, relaxed 32 placings, and has a work of separation of 0.22 J/m² for this one", "InPS₄ ends, before relaxing and in one cell of its face, in S₂, InP at 1.3 Å, S₂ at 2.6 Å, S₂ at 2.9 Å (the cut goes through a plane of S₃, and leaves it partly filled, with S₂)", "WN ends, before relaxing and in one cell of its face, in N, W at 0.8 Å, N at 2.5 Å"], "other_endings": [], "bonding": "shortest distance across 3.09 Å (N–S, the film's atom first); contacts within 1.17 times their covalent radii and 0.7 Å of both atoms' shortest: none", "structure": {"cell_A": [[5.637, 0.0, 0.0], [0.0, 9.058, 0.0], [0.0, 0.0, 46.08]], "symbols": "S S In P S S S S In P S S S S In P S S S S In P S S S S In P S S S S In P S S S S In P S S W N W N W N W N W N W N W N W N W N W N W N W N W N W N W N W N W N W N W N W N W N W N W N W N W N W N W N W N W N W N", "substrate_atoms": 42, "positions_from_the_learned_potential_A": [[3.79, 7.94, 6.75], [1.34, 5.67, 6.9], [5.18, 8.21, 8.75], [2.59, 6.72, 7.91], [4.07, 5.72, 9.06], [1.82, 7.91, 9.46], [1.07, 3.35, 9.56], [4.23, 1.2, 9.82], [2.82, 4.53, 10.91], [5.63, 2.24, 10.91], [1.33, 1.14, 11.98], [4.55, 3.34, 12.26], [3.91, 7.87, 12.38], [1.47, 5.71, 12.64], [0.0, 0.0, 13.73], [2.82, 6.79, 13.73], [4.17, 5.71, 14.82], [1.73, 7.87, 15.08], [1.09, 3.34, 15.2], [4.29, 1.18, 15.46], [2.82, 4.53, 16.55], [0.0, 2.26, 16.55], [1.35, 1.18, 17.64], [4.55, 3.34, 17.9], [3.91, 7.87, 18.02], [1.47, 5.71, 18.28], [0.0, 0.0, 19.37], [2.82, 6.79, 19.37], [4.17, 5.71, 20.46], [1.74, 7.89, 20.71], [1.07, 3.44, 20.9], [4.33, 1.18, 21.13], [2.86, 4.56, 22.23], [0.02, 2.28, 22.22], [1.45, 1.25, 23.27], [4.56, 3.33, 23.59], [3.86, 7.88, 23.62], [1.59, 5.73, 24.09], [0.51, 8.24, 24.27], [3.08, 6.76, 25.21], [4.32, 5.7, 26.23], [1.88, 8.04, 26.3], [4.33, 2.48, 39.33], [0.1, 0.97, 38.66], [0.1, 2.48, 37.01], [1.51, 0.98, 36.17], [4.33, 2.48, 34.56], [0.1, 0.97, 33.75], [0.1, 2.47, 32.1], [1.51, 0.97, 31.35], [4.33, 2.46, 29.71], [0.1, 0.94, 29.03], [4.33, 8.52, 39.33], [0.1, 7.01, 38.66], [0.1, 8.52, 37.01], [1.51, 7.02, 36.17], [4.33, 8.52, 34.56], [0.1, 7.01, 33.75], [0.1, 8.5, 32.1], [1.51, 7.0, 31.35], [4.33, 8.49, 29.71], [0.1, 6.99, 29.05], [4.33, 5.5, 39.33], [0.1, 3.99, 38.66], [0.1, 5.5, 37.01], [1.51, 4.0, 36.17], [4.33, 5.5, 34.56], [0.1, 3.99, 33.75], [0.09, 5.49, 32.1], [1.51, 3.99, 31.35], [4.33, 5.47, 29.69], [0.1, 3.97, 29.03], [1.51, 2.48, 39.33], [2.92, 0.97, 38.66], [2.91, 2.48, 37.01], [4.33, 0.98, 36.17], [1.51, 2.48, 34.56], [2.92, 0.97, 33.75], [2.92, 2.47, 32.1], [4.33, 0.97, 31.35], [1.51, 2.46, 29.71], [2.92, 0.95, 29.04], [1.51, 8.52, 39.33], [2.92, 7.01, 38.66], [2.91, 8.52, 37.01], [4.33, 7.02, 36.17], [1.51, 8.52, 34.56], [2.92, 7.01, 33.75], [2.91, 8.51, 32.11], [4.33, 7.02, 31.35], [1.51, 8.5, 29.71], [2.92, 6.99, 29.06], [1.51, 5.5, 39.33], [2.92, 3.99, 38.66], [2.91, 5.5, 37.01], [4.33, 4.0, 36.17], [1.51, 5.5, 34.56], [2.92, 3.99, 33.75], [2.92, 5.49, 32.1], [4.33, 3.99, 31.34], [1.51, 5.48, 29.71], [2.92, 3.95, 29.04]], "relaxed_positions_A": [[3.79, 7.94, 6.75], [1.34, 5.67, 6.9], [5.18, 8.21, 8.75], [2.59, 6.72, 7.91], [4.07, 5.72, 9.06], [1.82, 7.91, 9.46], [1.07, 3.35, 9.56], [4.23, 1.2, 9.82], [2.82, 4.53, 10.91], [5.63, 2.24, 10.91], [1.33, 1.14, 11.98], [4.55, 3.34, 12.26], [3.91, 7.87, 12.38], [1.47, 5.71, 12.64], [0.0, 0.0, 13.73], [2.82, 6.79, 13.73], [4.17, 5.71, 14.82], [1.73, 7.87, 15.08], [1.09, 3.34, 15.2], [4.29, 1.18, 15.46], [2.82, 4.53, 16.55], [0.0, 2.26, 16.55], [1.35, 1.18, 17.64], [4.55, 3.34, 17.9], [3.91, 7.87, 18.02], [1.47, 5.71, 18.28], [0.0, 0.0, 19.37], [2.82, 6.79, 19.37], [4.17, 5.71, 20.46], [1.73, 7.89, 20.72], [1.07, 3.43, 20.88], [4.31, 1.19, 21.1], [2.84, 4.56, 22.24], [0.02, 2.27, 22.2], [1.43, 1.21, 23.24], [4.56, 3.33, 23.58], [3.86, 7.88, 23.6], [1.57, 5.73, 24.08], [0.47, 8.24, 24.35], [3.08, 6.74, 25.19], [4.35, 5.69, 26.19], [1.89, 8.03, 26.31], [4.33, 2.48, 39.34], [0.1, 0.97, 38.67], [0.1, 2.48, 37.02], [1.51, 0.97, 36.18], [4.33, 2.48, 34.57], [0.1, 0.97, 33.75], [0.1, 2.46, 32.12], [1.51, 0.97, 31.37], [4.33, 2.46, 29.71], [0.1, 0.95, 29.01], [4.33, 8.52, 39.34], [0.1, 7.01, 38.67], [0.1, 8.51, 37.02], [1.51, 7.01, 36.18], [4.33, 8.52, 34.57], [0.1, 7.01, 33.75], [0.11, 8.5, 32.12], [1.51, 6.99, 31.37], [4.32, 8.5, 29.72], [0.1, 7.0, 29.03], [4.33, 5.5, 39.34], [0.1, 3.99, 38.67], [0.1, 5.5, 37.02], [1.51, 3.99, 36.18], [4.33, 5.5, 34.57], [0.1, 3.99, 33.75], [0.1, 5.48, 32.12], [1.51, 3.98, 31.36], [4.33, 5.48, 29.7], [0.1, 3.98, 29.0], [1.51, 2.48, 39.34], [2.92, 0.97, 38.67], [2.92, 2.48, 37.02], [4.33, 0.97, 36.18], [1.51, 2.48, 34.57], [2.92, 0.97, 33.75], [2.92, 2.48, 32.12], [4.33, 0.96, 31.37], [1.51, 2.47, 29.71], [2.92, 0.97, 29.02], [1.51, 8.52, 39.34], [2.92, 7.01, 38.67], [2.92, 8.51, 37.02], [4.33, 7.01, 36.18], [1.51, 8.52, 34.57], [2.92, 7.01, 33.75], [2.92, 8.52, 32.12], [4.33, 7.0, 31.37], [1.5, 8.51, 29.73], [2.92, 7.0, 29.03], [1.51, 5.5, 39.34], [2.92, 3.99, 38.67], [2.92, 5.5, 37.02], [4.33, 3.99, 36.18], [1.51, 5.5, 34.57], [2.92, 3.99, 33.75], [2.92, 5.5, 32.12], [4.33, 4.0, 31.36], [1.51, 5.49, 29.72], [2.91, 3.96, 29.01]], "largest_force_eV_per_A": 0.071}, "notes_on_the_results": {"warnings": ["InPS₄'s bare levels, and so the dipole, are those of its partly filled plane, and may be far from a real surface's. So may the line-up, where the crystals hardly bond."]}, "run_times": ["structure search with the learned potential PET-MAD and D3 (102 atoms): 245 s on 16 vCPUs (AMD EPYC).", "r²SCAN+rVV10 potentials and edges of a bulk crystal in our DFT code (6 atoms): 9 s on 16 vCPUs (AMD EPYC).", "HSE06 band edges of a bulk crystal in our DFT code (6 atoms): 31 s on 16 vCPUs (Intel Xeon).", "r²SCAN+rVV10 relaxation of a slab in our DFT code, 3 runs (42 to 102 atoms): 35 to 162 s each on 16 vCPUs (AMD EPYC).", "r²SCAN+rVV10 single point of a slab in our DFT code, 3 runs (42 to 102 atoms): 31 to 193 s each on 16 vCPUs (AMD EPYC, Intel Xeon)."]}